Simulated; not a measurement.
{"film": "amorphous In–Ga–Zn oxide (In:Ga:Zn = 2:3:1)", "defect": "an added H₂ molecule", "series": "H₂ molecules in amorphous In–Ga–Zn oxide (In:Ga:Zn = 2:3:1), from site to site", "method": "Plane-wave PAW DFT in our DFT code, at the one k-point (¼, ¼, ¼) and at the film's own fixed lattice. r²SCAN found the structures, with the middle of a smooth cutoff at 330 eV in the searches and then at 540 eV. HSE06, DD-PBE0 and HISS are single points at those structures, at 510 eV. DD-PBE0 has 1/ε∞ = 0.282 of exact exchange, by the film's calculated ε∞, and HISS is a double range-separated hybrid. An even number of electrons was relaxed without spin, and then tested for a lower magnetic state in r²SCAN, but in the hybrids only at saddles with a narrow gap. \"HSE06, relaxed\" is no single point, but has each structure converged again in HSE06. At each charge DFT relaxed starting structures about the site, and for a full shell that stayed there a learned potential proposed more. The lowest form at the site was taken, which needn't be the lowest in the cell. Where hops were searched, it then settled, step by step, into any lower minimum that it reaches with its electrons kept, either over less than 0.2 eV or, if that minimum is no hop away, by a way no higher than its lowest hop. Values are for the settled form unless they say otherwise. Only intact H₂ was searched, and a split pair may lie lower. Its turning is treated as a harmonic vibration, which is crude in a wide void. A hop moves an O or H by over 1.5 Å to another site, or changes what an H is bonded to. It keeps any trapped electrons at every minimum and saddle on its way, and in r²SCAN has a barrier back of at least 0.15 eV. Its barrier is r²SCAN's highest saddle over the start, with no zero-point energy or correction for images. Where it has several, those within 0.1 eV of that one were tested too, and some lower ones, as where its prefactor is large. Its rate adds the waiting time over any of them that lengthens the wait by a quarter or more in some method. An untested one may still be the slowest. A rate is along that one way, and counts no time in any minimum but the start. A hop's end may fall further. A single hop may be undone, so these aren't the activation energies of diffusion. Climbing-image nudged elastic bands (NEBs) ran towards the likeliest neighbouring minima. A saddle was sought at each hump, and any that converged was relaxed down both sides, until saddles, or NEBs with no hump, joined the two ends, or a few rounds had run. The lowest hops found are given, with each sort of end in turn. Rates are from harmonic transition-state theory with quantum modes and no thermal expansion, times Skodje and Truhlar's tunnelling factor for a parabolic barrier. A prefactor is one saddle's rate divided by exp(−barrier/kT), so it includes the zero-point energy, which the barrier leaves out. Every method's rate has r²SCAN's prefactor, in which any other mode within 15 cm⁻¹ of zero counts as 15. The modes are the whole cell's, at the lower cutoff. Structures and charges are r²SCAN's. In, Ga and Zn count as bonded to O within 2.65, 2.35 and 2.5 Å, and to H within 2.45, 2.2 and 2.25. A bond to O is broken or made if it passes that by 0.15 Å on both sides. Coordinates are in Å from the O, the vacant site, the H or the middle of two H.", "film's_making": "The film is modelled by 8 cubic, periodic and stoichiometric cells of 174 atoms, with no surface and no hydrogen of their own. A learned potential cooled each from a melt, at 10 K/ps from 1,900 to 700 K, at no pressure. r²SCAN relaxed the cells to zero pressure, though a cube keeps a shear stress of about 1 GPa, and aged them: it put a vacancy (neutral, and +2) or a proton at each O, or a hydride beside each metal atom, relaxed, undid that and relaxed again, and kept any form that was over 0.04 eV lower with no O–O or metal–metal bond. A wider search can still find lower ones. A sputtered or ALD film isn't made so, and its structure may differ.", "known_errors": "At 34 sites r²SCAN's search was repeated with twice the effort and another seed. Of their 50 lowest barriers, 37 stayed within 0.05 eV. The rest moved by a median of 24%, and three several-fold, mostly as the defect began in another form. At the full cutoff and with opposite finite differences, 12 hops' r²SCAN prefactors moved by 0.08 of a decade (root mean square; 20%), but the harmonic approximation itself wasn't tested. Converged again in cells eight times as large, in r²SCAN at the lower cutoff, 61 barriers moved by 0.10 eV (root mean square; 12% of their mean), and most where the defect rearranges the film widely. Nine more had saddles whose filled level lay over r²SCAN's conduction edge or within 0.3 eV of it, and at least four of those ionised. Even with their electrons kept at the defect, the nine fell by 25% on average (17% in HSE06 at those structures), and two by over 75%. At the same structures, 31 r²SCAN barriers differed in VASP by 0.05 eV (root mean square; 6%). Against the RPA at the same structures, 36 barriers of defects with H were on average 12% lower in r²SCAN, and 7 to 8% in HSE06 and DD-PBE0, while HISS's scattered by 12%. For 24 of bare vacancies, the root mean square difference was 5% in HSE06 and DD-PBE0, 10% in r²SCAN and 14% in HISS.", "lab_check": "We found no measured barrier or rate that is known to be this defect's, so these values are unchecked. Models of films' anneals and transistors' drift that were built on like calculations have missed their tests against measurements.", "cell": {"atoms": "In24 Ga36 Zn12 O102", "side_Å": 13.03, "film's_density_g/cm³": 5.81}, "site": "cell 1, site 120, an O that was chosen beside its cell's widest void", "charges": [{"charge": "0", "start": {"hydrogen_is": "H₂", "hydrogen": [{"nearest_O_Å": 2.089, "other_H_Å": 0.747, "Bader_charge_e": 0.07}, {"nearest_O_Å": 2.508, "other_H_Å": 0.747, "Bader_charge_e": -0.09}]}, "search": "33 relaxations at neighbouring places, 28 NEBs and 28 saddles", "hops": [{"hop": "from H₂ to one H on metal and a hydroxyl", "saddles_on_the_way": 1, "H_moves_Å": [1.13, 1.17], "film's_change": {"furthest_move": "O by 0.98 Å", "move_over_0.5_Å": "3 O", "bonds_broken": "1 In–O and 1 Ga–O"}, "saddle": {"its_unstable_mode_moves_most": "H", "hydrogen": [{"nearest_O_Å": 2.2, "its_metals": "Ga at 1.90 Å (4 O)", "other_H_Å": 1.019, "Bader_charge_e": -0.43}, {"nearest_O_Å": 1.213, "next_O_Å": 2.72, "between_those_O_Å": 3.58, "nearest_O's_metals": "Ga at 1.96 Å (5 O), Ga at 1.96 Å (5 O), Zn at 2.01 Å (5 O)", "other_H_Å": 1.019, "Bader_charge_e": 0.43}], "atoms_within_3.5_Å_of_the_moving_H_xyz": "H 0.00 0.00 0.00; H -0.34 0.31 -0.91; O 0.12 -0.10 1.20; Zn -0.73 1.72 1.09; Ga -1.35 -1.14 1.95; O -0.01 -2.05 -1.80; O -2.42 0.49 1.27; Ga -1.53 1.30 -2.00; O 2.72 -0.28 0.82; O 1.19 2.57 0.42; Ga 1.56 -0.89 2.28; O -1.32 2.54 -0.59; O -0.91 -2.71 0.89; Ga 2.71 1.55 0.68; Ga -1.26 -2.94 -0.91; O -2.86 -0.01 -1.72; O -0.29 0.79 -3.32; Ga -0.22 -1.09 -3.29", "imaginary_wavenumber_cm⁻¹": 921}, "end": {"hydrogen_is": "one H on metal and a hydroxyl", "hydrogen": [{"nearest_O_Å": 2.399, "its_metals": "Ga at 1.61 Å (4 O)", "other_H_Å": 1.761, "Bader_charge_e": -0.45}, {"nearest_O_Å": 0.979, "next_O_Å": 2.45, "between_those_O_Å": 2.56, "nearest_O's_metals": "Ga at 2.00 Å (5 O), Ga at 2.02 Å (5 O), Zn at 2.06 Å (5 O)", "other_H_Å": 1.761, "Bader_charge_e": 0.62}]}, "end_over_the_start_eV": {"r²SCAN": 0.78, "HSE06": 0.71, "DD-PBE0": 0.72, "HISS": 0.81, "HSE06, relaxed": 0.7}, "barrier_eV": {"r²SCAN": 1.06, "HSE06": 1.06, "DD-PBE0": 1.09, "HISS": 1.21, "HSE06, relaxed": 1.07}, "barrier's_range_across_methods": {"eV": 0.16, "percent_of_their_mean": 14}, "zero-point_change_eV": -0.04, "rates": {"100 °C": {"prefactor_THz": 19.0, "log10_of_the_rate_per_second": {"r²SCAN": -1.0, "HSE06": -1.1, "DD-PBE0": -1.5, "HISS": -3.1, "HSE06, relaxed": -1.1}, "range_in_decades": 2.1, "H's_rate_over_D's": 3.1}, "250 °C": {"prefactor_THz": 7.4, "log10_of_the_rate_per_second": {"r²SCAN": 2.7, "HSE06": 2.6, "DD-PBE0": 2.3, "HISS": 1.2, "HSE06, relaxed": 2.6}, "range_in_decades": 1.5, "H's_rate_over_D's": 2.5}, "400 °C": {"prefactor_THz": 4.3, "log10_of_the_rate_per_second": {"r²SCAN": 4.7, "HSE06": 4.7, "DD-PBE0": 4.4, "HISS": 3.5, "HSE06, relaxed": 4.7}, "range_in_decades": 1.2, "H's_rate_over_D's": 2.2}}}, {"hop": "from H₂ to one H on metal and a hydroxyl", "saddles_on_the_way": 1, "H_moves_Å": [1.05, 1.68], "film's_change": {"furthest_move": "Ga by 0.37 Å"}, "saddle": {"its_unstable_mode_moves_most": "H", "hydrogen": [{"nearest_O_Å": 2.294, "its_metals": "Zn at 1.79 Å (5 O)", "other_H_Å": 1.213, "Bader_charge_e": -0.46}, {"nearest_O_Å": 1.107, "next_O_Å": 2.6, "between_those_O_Å": 2.85, "nearest_O's_metals": "Ga at 1.88 Å (4 O), Ga at 2.15 Å (5 O), In at 2.32 Å (6 O)", "other_H_Å": 1.213, "Bader_charge_e": 0.51}], "atoms_within_3.5_Å_of_the_moving_H_xyz": "H 0.00 0.00 0.00; O 0.95 -0.05 0.56; H -1.10 0.34 -0.39; Ga 1.30 1.80 0.61; Zn -1.88 1.44 0.79; Ga 0.16 -0.88 2.39; O -1.36 0.10 2.22; O -0.21 2.79 0.33; O 1.03 0.44 -2.75; In 2.63 -1.62 0.23; O 1.01 -2.43 1.64; O -1.35 -2.04 -1.95; O 2.56 2.16 -0.60; O -2.24 -2.52 0.69", "imaginary_wavenumber_cm⁻¹": 503}, "end": {"hydrogen_is": "one H on metal and a hydroxyl", "hydrogen": [{"nearest_O_Å": 2.397, "its_metals": "Ga at 1.65 Å (4 O)", "other_H_Å": 2.587, "Bader_charge_e": -0.45}, {"nearest_O_Å": 0.975, "next_O_Å": 2.52, "between_those_O_Å": 3.15, "nearest_O's_metals": "Ga at 1.91 Å (4 O), In at 2.29 Å (6 O), Ga at 2.32 Å (5 O)", "other_H_Å": 2.587, "Bader_charge_e": 0.61}]}, "end_over_the_start_eV": {"r²SCAN": 0.87, "HSE06": 0.89, "DD-PBE0": 0.91, "HISS": 1.07, "HSE06, relaxed": 0.88}, "barrier_eV": {"r²SCAN": 1.14, "HSE06": 1.17, "DD-PBE0": 1.2, "HISS": 1.35, "HSE06, relaxed": 1.18}, "barrier's_range_across_methods": {"eV": 0.21, "percent_of_their_mean": 18}, "zero-point_change_eV": -0.06, "rates": {"100 °C": {"prefactor_THz": 46.0, "log10_of_the_rate_per_second": {"r²SCAN": -1.7, "HSE06": -2.2, "DD-PBE0": -2.6, "HISS": -4.6, "HSE06, relaxed": -2.3}, "range_in_decades": 2.9, "H's_rate_over_D's": 2.5}, "250 °C": {"prefactor_THz": 22.0, "log10_of_the_rate_per_second": {"r²SCAN": 2.4, "HSE06": 2.0, "DD-PBE0": 1.7, "HISS": 0.3, "HSE06, relaxed": 2.0}, "range_in_decades": 2.1, "H's_rate_over_D's": 2.2}, "400 °C": {"prefactor_THz": 14.0, "log10_of_the_rate_per_second": {"r²SCAN": 4.6, "HSE06": 4.4, "DD-PBE0": 4.1, "HISS": 3.0, "HSE06, relaxed": 4.3}, "range_in_decades": 1.6, "H's_rate_over_D's": 2.0}}}, {"hop": "H₂ moves to another place", "saddles_on_the_way": 1, "H_moves_Å": [5.06, 4.75], "film's_change": {"furthest_move": "O by 0.23 Å"}, "saddle": {"its_unstable_mode_moves_most": "H", "hydrogen": [{"nearest_O_Å": 2.087, "its_metals": "Ga at 2.02 Å (4 O)", "other_H_Å": 0.743, "Bader_charge_e": -0.06}, {"nearest_O_Å": 2.024, "its_metals": "Ga at 2.14 Å (4 O)", "other_H_Å": 0.743, "Bader_charge_e": 0.05}], "atoms_within_3.5_Å_of_the_moving_H_xyz": "H 0.00 0.00 0.00; H 0.51 0.49 -0.22; Ga -0.59 -0.21 -1.92; O -0.73 0.69 1.83; O 0.56 -1.56 -1.53; Ga 0.86 -0.27 2.11; O -1.22 1.45 -1.34; O 2.15 0.16 0.91; In -1.62 2.18 0.54; In 2.54 -1.01 -0.94; O 0.76 -2.08 2.10; O 2.01 0.64 -2.30; O -2.18 -1.21 -1.87; O -3.17 0.39 0.65", "imaginary_wavenumber_cm⁻¹": 256}, "end": {"hydrogen_is": "H₂", "hydrogen": [{"nearest_O_Å": 2.117, "other_H_Å": 0.747, "Bader_charge_e": 0.05}, {"nearest_O_Å": 2.241, "other_H_Å": 0.747, "Bader_charge_e": -0.07}]}, "end_over_the_start_eV": {"r²SCAN": 0.21, "HSE06": 0.19, "DD-PBE0": 0.18, "HISS": 0.17, "HSE06, relaxed": 0.19}, "barrier_eV": {"r²SCAN": 1.21, "HSE06": 1.19, "DD-PBE0": 1.19, "HISS": 1.22, "HSE06, relaxed": 1.19}, "barrier's_range_across_methods": {"eV": 0.03, "percent_of_their_mean": 3}, "zero-point_change_eV": 0.06, "rates": {"100 °C": {"prefactor_THz": 0.68, "log10_of_the_rate_per_second": {"r²SCAN": -4.4, "HSE06": -4.2, "DD-PBE0": -4.3, "HISS": -4.7, "HSE06, relaxed": -4.2}, "range_in_decades": 0.4, "H's_rate_over_D's": 0.9}, "250 °C": {"prefactor_THz": 1.0, "log10_of_the_rate_per_second": {"r²SCAN": 0.4, "HSE06": 0.5, "DD-PBE0": 0.5, "HISS": 0.2, "HSE06, relaxed": 0.6}, "range_in_decades": 0.3, "H's_rate_over_D's": 1.0}, "400 °C": {"prefactor_THz": 1.2, "log10_of_the_rate_per_second": {"r²SCAN": 3.1, "HSE06": 3.2, "DD-PBE0": 3.2, "HISS": 2.9, "HSE06, relaxed": 3.2}, "range_in_decades": 0.2, "H's_rate_over_D's": 1.1}}}]}], "note_on_the_runs": "A run of rough relaxations has up to four, with the time of all and the steps of the longest.", "run_times": ["rough r²SCAN relaxations of a search, in our DFT code, 9 runs (176 atoms): 63 to 411 s each on 8 vCPUs (AMD EPYC).", "rough r²SCAN bands, with their saddles and descents, in our DFT code, 28 runs (176 atoms): 240 to 1,787 s each on 8 vCPUs (AMD EPYC, Intel Xeon).", "r²SCAN saddle search and single point, in our DFT code, 3 runs (176 atoms): 219 to 282 s each on 8 vCPUs (AMD EPYC).", "single points in HSE06, DD-PBE0, HISS, with the search for lower states, in our DFT code, 6 runs (176 atoms): 42 to 44 s each on one H100.", "HSE06 saddle search and single point, in our DFT code, 3 runs (176 atoms): 29 to 38 s each on one H100.", "r²SCAN relaxation and single point, in our DFT code, 3 runs (176 atoms): 185 to 459 s each on 8 vCPUs (AMD EPYC, Intel Xeon).", "HSE06 relaxation and single point, in our DFT code, 3 runs (176 atoms): 24 to 26 s each on one H100.", "the whole cell's rough r²SCAN force constants, by finite differences, in our DFT code, 4 runs (176 atoms): 193 to 238 s each on one H100."]}